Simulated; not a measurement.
{"formula": "Y5As4Te", "space_group": "C2/m", "property": "orbital make-up of the electronic states", "method": {"name": "r²SCAN+rVV10, with Löwdin's projections of the states", "program": "our DFT code", "known_error": "In our tests on 61 crystals, our DFT code and VASP agreed within 0.05 eV on a centre and 1 point on a share nine times in ten, but another choice of orbitals often changes a share by 10 to 60% of itself, and typically moves a centre by 0.1 eV, or by 0.3 for an early metal's d and 0.7 for a metal's p."}, "notes": ["Our DFT code projects the states on free atoms' orbitals, made orthogonal by Löwdin's method, and our own script averages over energy, so counts and shares are approximate.", "A shell's centre is the mean energy of the middle 80% of its filled states, over all its element's atoms, and its marks are the means around their 10% and 90% points. Its count includes its share of the bonds, so a formally empty shell has one too.", "Energies are from the Fermi level, and states are counted down to −17 eV. A shell may have gaps between its marks, so its centre is a mean and needn't be a level. Weight in a distant band can pull a mark far out, and the centre too.", "Densities of states are of both spins, and are converged to about 5%, except beside narrow peaks and in dips. Those at the Fermi level are averaged over about 0.1 eV, so beside a steep edge they take in its tail.", "The rest of the states lies in shells that aren't named, such as most elements' outer s, or in no orbital, as between the atoms. Most metals' empty p shells aren't projected on, so their neighbours' counts and shares take in part of that weight.", "The d shell of Y is wide enough to take in part of the neighbours' states, so its weight in the filled states and at the Fermi level can be too high.", "These states are calculated without spin–orbit coupling, which would split Te 5p."], "values": {"filled_shells": {"Y 4d": {"electrons_per_atom": 2.0, "centre_eV": null, "lower_mark_eV": null, "upper_mark_eV": -1.3}, "As 4s": {"electrons_per_atom": 1.5, "centre_eV": -11.05, "lower_mark_eV": -11.4, "upper_mark_eV": -10.6}, "As 4p": {"electrons_per_atom": 4.0, "centre_eV": -2.96, "lower_mark_eV": -4.4, "upper_mark_eV": -2.0}, "Te 5s": {"electrons_per_atom": 1.6, "centre_eV": -12.5, "lower_mark_eV": -12.7, "upper_mark_eV": -11.6}, "Te 5p": {"electrons_per_atom": 4.5, "centre_eV": -4.1, "lower_mark_eV": -5.1, "upper_mark_eV": -2.5}}, "states_at_the_fermi_level_per_eV_per_atom": 0.2, "mean_states_per_eV_per_atom_in_ranges_from_the_fermi_level": {"−1.5 to 0 eV": 0.099, "−0.3 to 0 eV": 0.16, "0 to 0.3 eV": 0.23, "0 to 1.5 eV": 0.4}, "shares_at_the_fermi_level_percent": {"Y 4d": 81, "As 4p": 12, "Te 5p": 2, "the rest": 4}, "states_at_the_fermi_level_per_eV_per_atom_of_its_element": {"Y 4d": 0.32, "As 4s": 0.001, "As 4p": 0.058, "Te 5s": 0.002, "Te 5p": 0.049}}, "structure": {"cell": {"a": 13.782, "b": 4.142, "c": 10.188, "beta": 119.62}, "sites": [["Y", "2a", 0, 0, 0], ["Y", "4i", 0.2064, 0, 0.8146], ["Y", "4i", 0.3908, 0, 0.6106], ["As", "4i", 0.2038, 0, 0.2976], ["As", "4i", 0.4032, 0, 0.1037], ["Te", "2c", 0, 0, 0.5]], "relaxed_in": "r²SCAN+rVV10", "starting_structure": "a guess, made by putting other elements into another crystal's structure, and relaxing or resizing it with learned potentials"}, "ground_state": {"method": "r²SCAN+rVV10", "program": "our DFT code", "energy_above_hull_meV_per_atom": 3, "magnetic_order": "none"}, "notes_on_the_results": {"notes": ["Part of Y 4d lies far down, among the s bands, which pull its lower mark down to −9.4 eV, and can pull its centre too, which comes out at −3.49 eV, so neither is given as a value.", "Within 1.5 eV of the Fermi level the density of states, per eV and atom and averaged over about 0.1 eV, is highest (0.63) at +1.35 eV. Within 1.5 eV of the Fermi level it is lowest (0.049) at −1.00 eV.", "The remaining notes are on the crystal's structure and ground state.", "An estimate puts this formula's other structure higher. It rests on a stored DFT result in VASP's r²SCAN, shifted by a fit to the scale of our DFT code's r²SCAN+rVV10. Only the shift depends on a structure that a learned potential relaxed."]}, "run_times": {"this_property": ["Our DFT code, r²SCAN+rVV10 single point with density of states (10 atoms, 9×9×9 k-mesh, 17×17×17 k-mesh for the density of states): 2.1 min on 16 vCPUs (AMD EPYC)."]}}